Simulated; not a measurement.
{"material": "R3m MoS₂(0001) on P-3m1 Ba₃MgNb₂O₉(0001)", "family": "junctions of semiconductors and insulators", "design": {"substrate": "Ba3MgNb2O9", "film": "MoS2 R3m", "fit": 1}, "method": "One abrupt interface between two stoichiometric slabs in vacuum, at 0 K, with the film strained to the substrate. Indices are on the axes of each space group's standard setting. Each crystal was relaxed beforehand in r²SCAN+rVV10 in VASP. The learned potential PET-MAD ranked its faces and endings, and with D3 chose the arrangement, and but for magnetic metals and some other magnets set the film's thinning and inner displacements and each slab's far face, which DFT holds as they are. r²SCAN+rVV10 in our DFT code (PAW, 480 eV, dipole correction) relaxed up to 6 Å on each side of the interface, and the same atoms of each slab alone, for up to three pairs of endings. The values are those of the pair with the highest work of separation less the cost of its two cuts, which is the potential's less what the bare slabs gain in DFT. Band edges are those of the unstrained bulk crystals in HSE06, plus any spin–orbit shift from r²SCAN in VASP, lined up by the atoms' potentials in each slab's middle, and followed to the interface along any field there.", "check_against_measurements": {"summary": "The valence offsets were compared with published measurements on 103 pairs, whatever face was measured, and the conduction offsets on 40, many of them derived from measured gaps. They were 0.91 and 0.93 eV off (root mean square). Half of the valence offsets were within 0.38 eV, but 19 missed by over 1 eV, and the worst by 3.9 eV. Sorted afterwards, those with a face that is said to be made neutral by a partly filled plane, or with a warning of a field, did no better than predicting no change, and those with a gap of over 6 eV were about 1.2 eV off. The work and the dipole are unchecked. About a fifth of the library was added after this comparison: most of its magnets, ordered alloys and semimetals, every crystal of over 24 atoms, and those with Pr, Nd or a noble gas.", "properties": {"valence offset": {"bar": "missed, with a mean error in a change of 0.92 eV, against a bar of 0.35 and 1.76 for predicting no change", "least_change_taken_as_resolved": "0.95 eV"}, "conduction offset": {"bar": "missed, with a mean error in a change of 0.70 eV, against a bar of 0.35 and 1.42 for predicting no change", "least_change_taken_as_resolved": "0.95 eV"}}}, "known_limit": "Our DFT code often warns that a k-mesh, which is shifted off Γ, lacks the crystal's symmetry. For 107 bulk crystals with that warning, the HSE06 gaps were within 0.1 eV of VASP's. Its effect on the slabs is untested.", "warnings": ["Nothing tests how far the two crystals would react in time, or whether this interface could be grown. Other faces, endings or oxygen contents can give very different values."], "caution": "Some of these results are doubtful; see the notes after them.", "substrate": {"formula": "Ba3MgNb2O9", "space_group": "P-3m1", "lattice_lengths_A": [5.762, 5.762, 7.072], "face": "(0001)", "cells_in_the_ending": 2, "outer_planes_before_relaxing": "Mg, Ba₂O₆ at 1.2 Å, Nb₂ at 2.3 Å", "on_the_relaxed_bare_face": "each element's outermost atom lies at a depth of 0.0 Å for Mg, 0.6 Å for O, 0.7 Å for Ba and 1.7 Å for Nb", "hse06_gap_eV": 4.26, "r2scan_rvv10_gap_without_spin_orbit_coupling_eV": 3.29, "spin_orbit_coupling_included": true, "bare_ionisation_energy_eV": 4.91, "bare_electron_affinity_eV": 0.65}, "film": {"formula": "MoS2", "space_group": "R3m", "lattice_lengths_A": [3.178, 3.178, 18.608], "face": "(0001)", "cells_in_the_ending": 1, "outer_planes_before_relaxing": "S, Mo at 1.6 Å", "on_the_relaxed_bare_face": "each element's outermost atom lies at a depth of 0.0 Å for S and 1.5 Å for Mo", "note": "The lattice lengths are the unstrained crystal's, and the bare levels the strained film's.", "hse06_gap_eV": 1.41, "r2scan_rvv10_gap_without_spin_orbit_coupling_eV": 1.02, "spin_orbit_coupling_included": true, "bare_ionisation_energy_eV": 5.95, "bare_electron_affinity_eV": 4.54}, "fit": "6 cells of MoS₂(0001) on 2 of Ba₃MgNb₂O₉(0001), with [10-10] along [2-1-10], in 57.5 Å² and 162 atoms; the film is strained by +4.7% and +4.7% in the plane and −2.1% along its normal", "values": {"valence_offset_eV": -0.04, "conduction_offset_eV": -2.89, "work_of_separation_J_per_m2": 0.44, "shortest_distance_across_A": 2.9, "interface_dipole_eV": 1.01, "alignment": "between types I and II, as the two valence edges are nearly level"}, "standard_errors": {}, "definitions": {"valence_offset_eV": "The film's valence edge less the substrate's.", "conduction_offset_eV": "The film's conduction edge less the substrate's.", "work_of_separation_J_per_m2": "The energy to part the interface into two relaxed slabs, with the film still strained.", "shortest_distance_across_A": "The shortest distance between an atom of the substrate and one of the film.", "interface_dipole_eV": "How far joining raises the film's levels against the substrate's, from where a common vacuum level puts them."}, "search": ["the learned potential PET-MAD, with D3's dispersion, relaxed 32 placings, and has a work of separation of 0.79 J/m² for this one", "Ba₃MgNb₂O₉(0001) is made neutral by a partly filled outer plane, and ends, before relaxing and in 2 cells of its face, in Mg, Ba₂O₆ at 1.2 Å, Nb₂ at 2.3 Å", "MoS₂ ends, before relaxing and in one cell of its face, in S, Mo at 1.6 Å"], "other_endings": [], "bonding": "shortest distance across 2.90 Å (S–Mg, the film's atom first); contacts within 1.17 times their covalent radii and 0.7 Å of both atoms' shortest: S–Ba 8.7 per nm² at 3.52–3.74 Å", "structure": {"cell_A": [[-2.881, 4.99, 0.0], [-8.643, -4.99, 0.0], [0.0, 0.0, 57.6]], "symbols": "Mg Ba Ba O O O O O O Nb Nb Ba O O O Ba O O O Nb Nb O O O O O O Ba Ba Mg Mg Ba Ba O O O O O O Nb Nb Ba O O O Ba O O O Nb Nb O O O O O O Ba Ba Mg Mg Ba Ba O O O O O O Nb Nb Ba O O O Ba O O O Nb Nb O O O O O O Ba Ba Mg S Mo S S Mo S S Mo S S Mo S S Mo S S Mo S S Mo S S Mo S S Mo S S Mo S S Mo S S Mo S S Mo S S Mo S S Mo S S Mo S S Mo S S Mo S S Mo S S Mo S S Mo S S Mo S S Mo S S Mo S", "substrate_atoms": 90, "positions_from_the_learned_potential_A": [[-8.64, -4.99, 6.86], [-3.04, 1.57, 7.63], [-5.62, -3.24, 7.54], [-5.78, 1.7, 7.68], [-4.38, 4.12, 7.45], [-4.29, -0.86, 7.67], [-8.65, -3.25, 7.44], [-7.24, -0.86, 7.64], [-10.01, -0.86, 7.45], [-2.91, -1.68, 8.56], [-8.6, -1.64, 8.55], [-11.52, 0.0, 10.03], [-1.48, 2.47, 9.84], [-4.28, 2.51, 9.88], [-2.85, 0.03, 9.88], [-5.77, -0.0, 9.83], [-4.34, -2.5, 9.89], [-7.22, -2.53, 9.84], [-8.68, -0.0, 9.84], [-2.88, 1.66, 11.13], [-5.75, -3.32, 11.14], [-2.88, 3.28, 12.19], [-4.28, 0.85, 12.19], [-1.48, 0.85, 12.19], [-5.76, -1.71, 12.19], [-7.16, -4.14, 12.19], [-7.24, 0.85, 12.19], [-5.76, 3.33, 12.24], [-8.64, -1.66, 12.24], [0.0, 0.0, 13.42], [-5.76, -0.0, 13.42], [-2.88, 1.66, 14.6], [-5.76, -3.33, 14.6], [-5.76, 1.71, 14.65], [-4.36, 4.14, 14.65], [-4.28, -0.85, 14.65], [-8.64, -3.28, 14.65], [-7.24, -0.85, 14.65], [-10.04, -0.85, 14.65], [-5.76, 3.33, 15.69], [-8.64, -1.66, 15.69], [0.0, 0.0, 16.95], [-1.44, 2.49, 16.95], [-4.32, 2.49, 16.95], [-2.88, -0.0, 16.95], [-5.76, -0.0, 16.95], [-7.2, 2.49, 16.95], [-7.2, -2.49, 16.95], [-8.64, -0.0, 16.95], [-2.88, 1.66, 18.22], [-5.76, -3.33, 18.22], [-2.88, 3.28, 19.26], [-4.28, 0.85, 19.26], [-1.48, 0.85, 19.26], [-5.76, -1.71, 19.26], [-7.16, -4.14, 19.26], [-7.24, 0.85, 19.26], [-5.76, 3.33, 19.31], [-8.64, -1.66, 19.31], [0.0, 0.0, 20.49], [-5.76, -0.0, 20.49], [-2.88, 1.66, 21.67], [-5.76, -3.33, 21.67], [-5.76, 1.71, 21.72], [-4.36, 4.14, 21.72], [-4.28, -0.85, 21.72], [-8.64, -3.28, 21.72], [-7.24, -0.85, 21.72], [-10.04, -0.85, 21.72], [-2.88, -1.66, 22.8], [-8.65, -1.67, 22.8], [-8.63, -4.98, 24.11], [-10.06, -2.51, 24.0], [-4.34, 2.51, 24.0], [-2.94, -0.02, 24.01], [-5.77, -0.01, 23.95], [-7.16, 2.47, 24.02], [-7.18, -2.43, 24.04], [-8.67, 0.01, 24.03], [-2.89, 1.67, 25.35], [-8.64, 1.64, 25.38], [-2.82, 3.29, 26.23], [-4.38, 0.94, 26.35], [-1.54, 0.81, 26.24], [-5.56, -1.71, 26.36], [-7.2, -4.0, 26.27], [-7.29, 0.69, 26.36], [-2.72, -1.57, 26.38], [-8.78, -1.76, 26.44], [-5.76, -0.03, 27.21], [-9.48, 0.12, 50.74], [-7.56, -3.21, 49.22], [-9.48, 0.12, 47.71], [-7.56, 0.11, 44.69], [-5.64, -3.21, 43.18], [-7.56, 0.12, 41.66], [-5.64, -3.21, 38.62], [-9.48, 0.11, 37.11], [-5.64, -3.21, 35.59], [-9.48, 0.12, 32.59], [-7.56, -3.21, 31.06], [-9.48, 0.11, 29.55], [-3.72, 3.44, 50.74], [-1.8, 0.12, 49.22], [-3.72, 3.45, 47.71], [-10.44, -1.55, 44.69], [-8.52, -4.88, 43.18], [-10.44, -1.55, 41.66], [-8.52, -4.88, 38.62], [-3.72, 3.44, 37.11], [-8.52, -4.87, 35.59], [-3.72, 3.45, 32.59], [-1.79, 0.11, 31.06], [-3.72, 3.44, 29.55], [-9.48, -3.21, 50.74], [-10.44, -1.55, 49.22], [-9.48, -3.21, 47.71], [-7.56, -3.21, 44.69], [-8.52, -1.55, 43.18], [-7.56, -3.21, 41.66], [-8.52, -1.55, 38.62], [-9.48, -3.21, 37.11], [-8.52, -1.55, 35.59], [-9.47, -3.21, 32.58], [-10.44, -1.55, 31.07], [-9.48, -3.21, 29.56], [-6.6, 1.78, 50.74], [-4.68, -1.55, 49.22], [-6.6, 1.78, 47.71], [-4.68, 1.78, 44.69], [-2.76, -1.55, 43.18], [-4.68, 1.78, 41.66], [-2.76, -1.55, 38.62], [-6.6, 1.78, 37.11], [-2.76, -1.55, 35.59], [-6.59, 1.78, 32.59], [-4.67, -1.55, 31.07], [-6.58, 1.77, 29.56], [-3.72, 0.12, 50.74], [-4.68, 1.78, 49.22], [-3.72, 0.12, 47.71], [-1.8, 0.11, 44.69], [-2.76, 1.78, 43.18], [-1.8, 0.12, 41.66], [-2.76, 1.78, 38.62], [-3.72, 0.11, 37.11], [-2.76, 1.78, 35.59], [-3.71, 0.11, 32.59], [-4.67, 1.78, 31.08], [-3.72, 0.11, 29.56], [-6.6, -1.55, 50.74], [-7.56, 0.12, 49.22], [-6.6, -1.54, 47.71], [-4.68, -1.55, 44.69], [-5.64, 0.11, 43.18], [-4.68, -1.55, 41.66], [-5.64, 0.11, 38.62], [-6.6, -1.55, 37.11], [-5.64, 0.12, 35.59], [-6.6, -1.55, 32.58], [-7.56, 0.12, 31.08], [-6.6, -1.53, 29.56]], "relaxed_positions_A": [[-8.64, -4.99, 6.86], [-3.04, 1.57, 7.63], [-5.62, -3.24, 7.54], [-5.78, 1.7, 7.68], [-4.38, 4.12, 7.45], [-4.29, -0.86, 7.67], [-8.65, -3.25, 7.44], [-7.24, -0.86, 7.64], [-10.01, -0.86, 7.45], [-2.91, -1.68, 8.56], [-8.6, -1.64, 8.55], [-11.52, 0.0, 10.03], [-1.48, 2.47, 9.84], [-4.28, 2.51, 9.88], [-2.85, 0.03, 9.88], [-5.77, -0.0, 9.83], [-4.34, -2.5, 9.89], [-7.22, -2.53, 9.84], [-8.68, -0.0, 9.84], [-2.88, 1.66, 11.13], [-5.75, -3.32, 11.14], [-2.88, 3.28, 12.19], [-4.28, 0.85, 12.19], [-1.48, 0.85, 12.19], [-5.76, -1.71, 12.19], [-7.16, -4.14, 12.19], [-7.24, 0.85, 12.19], [-5.76, 3.33, 12.24], [-8.64, -1.66, 12.24], [0.0, 0.0, 13.42], [-5.76, 0.0, 13.42], [-2.88, 1.66, 14.6], [-5.76, -3.33, 14.6], [-5.76, 1.71, 14.65], [-4.36, 4.14, 14.65], [-4.28, -0.85, 14.65], [-8.64, -3.28, 14.65], [-7.24, -0.85, 14.65], [-10.04, -0.85, 14.65], [-5.76, 3.33, 15.69], [-8.64, -1.66, 15.69], [0.0, 0.0, 16.95], [-1.44, 2.49, 16.95], [-4.32, 2.49, 16.95], [-2.88, 0.0, 16.95], [-5.76, 0.0, 16.95], [-7.2, 2.49, 16.95], [-7.2, -2.49, 16.95], [-8.64, 0.0, 16.95], [-2.88, 1.66, 18.22], [-5.76, -3.33, 18.22], [-2.88, 3.28, 19.26], [-4.28, 0.85, 19.26], [-1.48, 0.85, 19.26], [-5.76, -1.71, 19.26], [-7.16, -4.14, 19.26], [-7.24, 0.85, 19.26], [-5.76, 3.33, 19.31], [-8.64, -1.66, 19.31], [0.0, 0.0, 20.49], [-5.76, 0.0, 20.49], [-2.88, 1.66, 21.67], [-5.76, -3.33, 21.67], [-5.76, 1.71, 21.72], [-4.36, 4.14, 21.72], [-4.28, -0.85, 21.72], [-8.64, -3.28, 21.72], [-7.24, -0.85, 21.72], [-10.04, -0.85, 21.72], [-2.88, -1.66, 22.78], [-8.65, -1.67, 22.77], [-8.64, -4.98, 24.09], [-10.06, -2.51, 24.02], [-4.34, 2.51, 24.02], [-2.93, -0.03, 24.03], [-5.76, -0.01, 23.93], [-7.15, 2.47, 24.05], [-7.18, -2.43, 24.06], [-8.67, 0.0, 24.05], [-2.88, 1.68, 25.36], [-8.66, 1.63, 25.37], [-2.82, 3.3, 26.24], [-4.37, 0.95, 26.38], [-1.54, 0.81, 26.28], [-5.55, -1.73, 26.4], [-7.21, -4.0, 26.29], [-7.32, 0.67, 26.38], [-2.74, -1.58, 26.31], [-8.77, -1.74, 26.37], [-5.77, -0.03, 27.16], [-9.48, 0.12, 50.66], [-7.56, -3.21, 49.15], [-9.48, 0.12, 47.63], [-7.55, 0.11, 44.62], [-5.63, -3.21, 43.1], [-7.55, 0.12, 41.59], [-5.63, -3.21, 38.55], [-9.47, 0.12, 37.03], [-5.63, -3.21, 35.52], [-9.49, 0.12, 32.51], [-7.56, -3.22, 30.99], [-9.47, 0.11, 29.48], [-3.71, 3.44, 50.66], [-1.79, 0.12, 49.15], [-3.71, 3.45, 47.63], [-10.43, -1.55, 44.62], [-8.51, -4.87, 43.1], [-10.44, -1.55, 41.59], [-8.51, -4.88, 38.55], [-3.71, 3.44, 37.03], [-8.52, -4.87, 35.52], [-3.71, 3.45, 32.51], [-1.79, 0.11, 30.99], [-3.71, 3.44, 29.48], [-9.48, -3.21, 50.66], [-10.44, -1.55, 49.15], [-9.48, -3.21, 47.63], [-7.55, -3.21, 44.62], [-8.51, -1.55, 43.1], [-7.55, -3.21, 41.59], [-8.51, -1.55, 38.55], [-9.47, -3.21, 37.03], [-8.52, -1.55, 35.52], [-9.47, -3.21, 32.5], [-10.43, -1.55, 31.0], [-9.48, -3.22, 29.48], [-6.6, 1.78, 50.66], [-4.67, -1.55, 49.15], [-6.6, 1.78, 47.63], [-4.67, 1.78, 44.62], [-2.75, -1.55, 43.1], [-4.67, 1.78, 41.59], [-2.75, -1.55, 38.55], [-6.59, 1.78, 37.03], [-2.75, -1.55, 35.52], [-6.59, 1.79, 32.52], [-4.67, -1.54, 31.01], [-6.58, 1.78, 29.5], [-3.71, 0.12, 50.66], [-4.67, 1.78, 49.15], [-3.71, 0.12, 47.63], [-1.79, 0.11, 44.62], [-2.75, 1.78, 43.1], [-1.79, 0.12, 41.59], [-2.75, 1.78, 38.55], [-3.71, 0.12, 37.03], [-2.75, 1.78, 35.52], [-3.71, 0.11, 32.51], [-4.67, 1.78, 31.01], [-3.72, 0.11, 29.49], [-6.6, -1.55, 50.66], [-7.56, 0.12, 49.15], [-6.6, -1.54, 47.63], [-4.67, -1.55, 44.62], [-5.63, 0.12, 43.1], [-4.67, -1.55, 41.59], [-5.63, 0.11, 38.55], [-6.59, -1.55, 37.03], [-5.63, 0.12, 35.52], [-6.6, -1.55, 32.51], [-7.57, 0.12, 31.01], [-6.6, -1.52, 29.5]], "largest_force_eV_per_A": 0.075}, "notes_on_the_results": {"warnings": ["Ba₃MgNb₂O₉'s bare levels, and so the dipole, are those of its partly filled plane, and may be far from a real surface's. So may the line-up, where the crystals hardly bond.", "Alone, the slab of MoS₂ carries a field, by which its bare levels were moved 0.12 eV."]}, "run_times": ["structure search with the learned potential PET-MAD and D3 (162 atoms): 282 s on 16 vCPUs (AMD EPYC).", "r²SCAN+rVV10 potentials and edges of a bulk crystal in our DFT code, 2 runs (3 to 15 atoms): 8 to 9 s each on 16 vCPUs (AMD EPYC).", "HSE06 band edges of a bulk crystal in our DFT code, 2 runs (3 to 15 atoms): 10 to 17 s each on 16 vCPUs (AMD EPYC).", "r²SCAN+rVV10 relaxation of a slab in our DFT code, 3 runs (72 to 162 atoms): 101 to 1,729 s each on 16 vCPUs (Intel Xeon).", "r²SCAN+rVV10 single point of a slab in our DFT code, 3 runs (72 to 162 atoms): 42 to 309 s each on 16 vCPUs (Intel Xeon)."]}